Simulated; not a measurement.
{"formula": "CsMnS2", "space_group": "C2/m", "property": "Bader charges", "method": {"name": "r²SCAN+rVV10, with Bader's analysis of the density", "program": "our DFT code", "known_error": "In our tests on over 100 crystals, our DFT code's and VASP's mean charges of an element differed by 0.01 e in the median, and by about 0.3 e at most, in perchlorates, where our DFT code's match a calculation with all the electrons."}, "notes": ["A Bader charge is not an oxidation state: in a salt it's usually smaller, and in an alloy it also counts how the atoms share the space.", "Our own script averages the atoms' charges, and gives any maximum of the density on a bond between two like atoms of a non-metal or metalloid to those atoms.", "The remaining notes are on the crystal's structure and ground state.", "Without a U, the gap in r²SCAN+rVV10 of a compound with moments on an open d shell can be several times too narrow.", "r²SCAN+rVV10 can choose the wrong magnetic order, or give one to a crystal that really has none."], "caution": "The crystal's structure or ground state is in some doubt; see the notes after the results.", "values": {"mean_charges_e": {"Cs": 0.83, "Mn": 1.17, "S": -1.0}, "mean_basin_volumes_Å3": {"Cs": 37.9, "Mn": 12.2, "S": 33.5}}, "structure": {"cell": {"a": 12.631, "b": 5.74, "c": 7.078, "beta": 114.06}, "sites": [["Cs", "4i", 0.1717, 0, 0.6639], ["Mn", "4g", 0, 0.2524, 0], ["S", "4i", 0.1467, 0, 0.1528], ["S", "4i", 0.4686, 0, 0.7366]], "relaxed_in": "r²SCAN+rVV10", "starting_structure": "a guess, made by putting other elements into another crystal's structure, and relaxing or resizing it with learned potentials"}, "ground_state": {"method": "r²SCAN+rVV10", "program": "our DFT code", "energy_above_hull_meV_per_atom": 41, "magnetic_order": "antiferromagnetic"}, "notes_on_the_results": {"notes": ["The remaining notes are on the crystal's structure and ground state.", "The crystal's relaxation began in space group Immm with 8 atoms in the primitive cell, and didn't keep that symmetry.", "Against the structure on which the magnetic orders were first compared, the lowest one's relaxation strains the crystal by up to 9.9% and shifts atoms by up to 0.38 Å."]}, "run_times": {"this_property": ["Our DFT code, r²SCAN+rVV10 single point with Bader charges (16 atoms, 100 k-points, spin-polarised): 1.9 min on 16 vCPUs (Intel Xeon)."]}}